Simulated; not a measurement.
{"material": "R-3m Bi₂Te₃(0001) on F-43m ZnTe(111)B", "family": "junctions of semiconductors and insulators", "design": {"substrate": "ZnTe", "film": "Bi2Te3", "fit": 1}, "method": "One abrupt interface between two stoichiometric slabs in vacuum, at 0 K, with the film strained to the substrate. Indices are on the axes of each space group's standard setting. Each crystal was relaxed beforehand in r²SCAN+rVV10 in VASP. The learned potential PET-MAD ranked its faces and endings, and with D3 chose the arrangement, and but for magnetic metals and some other magnets set the film's thinning and inner displacements and each slab's far face, which DFT holds as they are. r²SCAN+rVV10 in our DFT code (PAW, 480 eV, dipole correction) relaxed up to 6 Å on each side of the interface, and the same atoms of each slab alone, for up to three pairs of endings. The values are those of the pair with the highest work of separation less the cost of its two cuts, which is the potential's less what the bare slabs gain in DFT. Band edges are those of the unstrained bulk crystals in HSE06, plus any spin–orbit shift, lined up by the atoms' potentials in each slab's middle, and followed to the interface along any field there. The spin–orbit shifts of Bi₂Te₃ are HSE06's own, on that build. They're how far the whole zone's edges move, against the mean potential, when the coupling is turned on. The spin–orbit shifts of ZnTe are from r²SCAN in VASP.", "check_against_measurements": {"summary": "The valence offsets were compared with published measurements on 103 pairs, whatever face was measured, and the conduction offsets on 40, many of them derived from measured gaps. They were 0.91 and 0.93 eV off (root mean square). Half of the valence offsets were within 0.38 eV, but 19 missed by over 1 eV, and the worst by 3.9 eV. Sorted afterwards, those with a face that is said to be made neutral by a partly filled plane, or with a warning of a field, did no better than predicting no change, and those with a gap of over 6 eV were about 1.2 eV off. The work and the dipole are unchecked. About a fifth of the library was added after this comparison: most of its magnets, ordered alloys and semimetals, every crystal of over 24 atoms, and those with Pr, Nd or a noble gas.", "properties": {"valence offset": {"bar": "missed, with a mean error in a change of 0.92 eV, against a bar of 0.35 and 1.76 for predicting no change", "least_change_taken_as_resolved": "0.95 eV"}, "conduction offset": {"bar": "missed, with a mean error in a change of 0.70 eV, against a bar of 0.35 and 1.42 for predicting no change", "least_change_taken_as_resolved": "0.95 eV"}}}, "known_limit": "Our DFT code often warns that a k-mesh, which is shifted off Γ, lacks the crystal's symmetry. For 107 bulk crystals with that warning, the HSE06 gaps were within 0.1 eV of VASP's. Its effect on the slabs is untested.", "warnings": ["Nothing tests how far the two crystals would react in time, or whether this interface could be grown. Other faces, endings or oxygen contents can give very different values."], "caution": "Some of these results are doubtful; see the notes after them.", "substrate": {"formula": "ZnTe", "space_group": "F-43m", "lattice_lengths_A": [6.085, 6.085, 6.085], "face": "(111)B", "cells_in_the_ending": 4, "outer_planes_before_relaxing": "Zn, Te₄ at 2.6 Å", "on_the_relaxed_bare_face": "each element's outermost atom lies at a depth of 0.0 Å for Te and 0.7 Å for Zn", "hse06_gap_eV": 2.03, "r2scan_rvv10_gap_without_spin_orbit_coupling_eV": 1.83, "spin_orbit_coupling_included": true, "bare_ionisation_energy_eV": 5.72, "bare_electron_affinity_eV": 3.69}, "film": {"formula": "Bi2Te3", "space_group": "R-3m", "lattice_lengths_A": [4.393, 4.393, 31.582], "face": "(0001)", "cells_in_the_ending": 1, "outer_planes_before_relaxing": "Te, Bi at 1.7 Å", "on_the_relaxed_bare_face": "each element's outermost atom lies at a depth of 0.0 Å for Te and 1.8 Å for Bi", "note": "The lattice lengths are the unstrained crystal's, and the bare levels the strained film's.", "hse06_gap_eV": 0.08, "r2scan_rvv10_gap_without_spin_orbit_coupling_eV": 0.72, "spin_orbit_coupling_included": true, "bare_ionisation_energy_eV": 5.23, "bare_electron_affinity_eV": 5.14}, "fit": "4 cells of Bi₂Te₃(0001) on 4 of ZnTe(111)B, with [2-1-10] along [10-1], in 64.1 Å² and 116 atoms; the film is strained by −2.1% and −2.1% in the plane and +2.4% along its normal", "values": {"valence_offset_eV": null, "conduction_offset_eV": null, "work_of_separation_J_per_m2": 0.32, "shortest_distance_across_A": 2.72, "interface_dipole_eV": null, "alignment": null}, "standard_errors": {"valence_offset_eV": null, "conduction_offset_eV": null, "interface_dipole_eV": null}, "definitions": {"valence_offset_eV": "The film's valence edge less the substrate's.", "conduction_offset_eV": "The film's conduction edge less the substrate's.", "work_of_separation_J_per_m2": "The energy to part the interface into two relaxed slabs, with the film still strained.", "shortest_distance_across_A": "The shortest distance between an atom of the substrate and one of the film.", "interface_dipole_eV": "How far joining raises the film's levels against the substrate's, from where a common vacuum level puts them.", "standard_errors": "Rough allowances for tied endings, a field in a slab, charge in r²SCAN's bands or a semimetal's gap on the k-mesh. They aren't statistical, and leave out the method's own error."}, "search": ["the learned potential PET-MAD, with D3's dispersion, relaxed 32 placings of 2 pairs of endings, and has a work of separation of 0.42 J/m² for this one", "ZnTe(111)B is made neutral by a partly filled outer plane, and ends, before relaxing and in 4 cells of its face, in Zn, Te₄ at 2.6 Å", "Bi₂Te₃ ends, before relaxing and in one cell of its face, in Te, Bi at 1.7 Å"], "other_endings": null, "bonding": "shortest distance across 2.72 Å (Te–Zn, the film's atom first); contacts within 1.17 times their covalent radii and 0.7 Å of both atoms' shortest: Te–Zn 4.7 per nm² at 2.72–2.73 Å", "structure": {"cell_A": [[8.606, 0.0, 0.0], [-4.303, 7.453, 0.0], [0.0, 0.0, 67.2]], "symbols": "Zn Zn Zn Te Te Te Te Zn Zn Zn Zn Te Te Te Te Zn Zn Zn Zn Te Te Te Te Zn Zn Zn Zn Te Te Te Te Zn Zn Zn Zn Te Te Te Te Zn Zn Zn Zn Te Te Te Te Zn Zn Zn Zn Te Te Te Te Zn Te Bi Te Bi Te Te Bi Te Bi Te Te Bi Te Bi Te Te Bi Te Bi Te Te Bi Te Bi Te Te Bi Te Bi Te Te Bi Te Bi Te Te Bi Te Bi Te Te Bi Te Bi Te Te Bi Te Bi Te Te Bi Te Bi Te Te Bi Te Bi Te", "substrate_atoms": 56, "positions_from_the_learned_potential_A": [[2.31, 6.12, 6.77], [4.3, 2.67, 6.77], [-2.31, 6.13, 6.77], [-1.95, 3.61, 6.8], [-0.0, 0.24, 6.8], [1.94, 3.61, 6.8], [4.31, 0.0, 6.86], [0.0, 0.01, 9.45], [-2.14, 3.73, 9.45], [4.3, 0.0, 9.53], [2.14, 3.73, 9.45], [0.0, 4.97, 10.37], [2.15, 1.25, 10.38], [4.3, 4.97, 10.34], [6.46, 1.25, 10.37], [2.15, 1.24, 13.0], [-0.0, 4.97, 13.0], [6.45, 1.24, 13.0], [4.3, 4.97, 13.0], [2.15, 6.21, 13.88], [4.3, 2.48, 13.88], [-2.15, 6.21, 13.88], [0.0, 2.48, 13.88], [4.3, 2.48, 16.51], [2.15, 6.21, 16.51], [0.0, 2.48, 16.51], [-2.15, 6.21, 16.51], [-0.0, 0.0, 17.39], [-2.15, 3.73, 17.39], [4.3, 0.0, 17.39], [2.15, 3.73, 17.39], [-2.15, 3.73, 20.02], [-0.0, 0.0, 20.02], [2.15, 3.73, 20.02], [4.3, 0.0, 20.02], [2.15, 1.24, 20.9], [-0.0, 4.97, 20.9], [6.45, 1.24, 20.9], [4.3, 4.97, 20.9], [-0.0, 4.97, 23.54], [2.15, 1.24, 23.54], [4.3, 4.97, 23.54], [6.45, 1.24, 23.54], [4.31, 2.48, 24.39], [2.15, 6.22, 24.39], [-0.01, 2.48, 24.39], [-2.15, 6.21, 24.42], [2.15, 6.37, 27.05], [4.44, 2.41, 27.05], [-2.15, 6.21, 27.1], [-0.14, 2.4, 27.05], [-2.15, 3.74, 28.06], [-4.29, 7.45, 28.06], [2.15, 3.73, 27.55], [-0.01, 7.45, 28.06], [2.19, 3.74, 30.05], [2.18, 3.75, 60.43], [4.34, 2.5, 58.68], [4.34, 4.98, 56.58], [2.19, 3.74, 54.5], [4.34, 2.5, 52.73], [4.34, 4.98, 49.65], [-2.12, 3.74, 47.88], [4.34, 2.5, 45.8], [4.34, 4.98, 43.72], [-2.12, 3.74, 41.95], [4.34, 2.5, 38.87], [4.34, 4.98, 37.11], [2.19, 3.74, 35.06], [4.36, 2.49, 32.85], [4.35, 4.99, 31.1], [0.03, 0.02, 60.43], [-2.12, 6.23, 58.68], [2.18, 1.26, 56.58], [0.03, 0.01, 54.5], [-2.12, 6.22, 52.73], [2.18, 1.25, 49.65], [4.34, 0.01, 47.88], [-2.12, 6.22, 45.8], [2.19, 1.25, 43.72], [4.34, 0.01, 41.95], [-2.12, 6.22, 38.87], [2.19, 1.25, 37.11], [0.04, 0.01, 34.99], [-2.11, 6.23, 33.16], [2.19, 1.24, 31.1], [-2.12, 3.75, 60.43], [0.03, 2.5, 58.68], [0.03, 4.98, 56.58], [-2.12, 3.74, 54.5], [0.03, 2.5, 52.73], [0.03, 4.98, 49.65], [2.19, 3.74, 47.88], [0.03, 2.5, 45.8], [0.03, 4.98, 43.72], [2.18, 3.74, 41.95], [0.03, 2.5, 38.87], [0.03, 4.98, 37.11], [-2.12, 3.74, 34.98], [0.03, 2.49, 32.86], [0.02, 4.99, 31.11], [4.34, 0.02, 60.43], [2.18, 6.23, 58.68], [6.49, 1.26, 56.58], [4.34, 0.01, 54.5], [2.18, 6.22, 52.73], [6.49, 1.25, 49.65], [0.03, 0.01, 47.88], [2.19, 6.22, 45.8], [6.49, 1.25, 43.72], [0.03, 0.01, 41.95], [2.18, 6.22, 38.87], [6.49, 1.25, 37.11], [4.34, 0.01, 34.98], [2.19, 6.23, 32.85], [6.5, 1.25, 31.1]], "relaxed_positions_A": [[2.31, 6.12, 6.77], [4.3, 2.67, 6.77], [-2.31, 6.13, 6.77], [-1.95, 3.61, 6.8], [-0.0, 0.24, 6.8], [1.94, 3.61, 6.8], [4.31, 0.0, 6.86], [0.0, 0.01, 9.45], [-2.14, 3.73, 9.45], [4.3, 0.0, 9.53], [2.14, 3.73, 9.45], [0.0, 4.97, 10.37], [2.15, 1.25, 10.38], [4.3, 4.97, 10.34], [6.46, 1.25, 10.37], [2.15, 1.24, 13.0], [0.0, 4.97, 13.0], [6.45, 1.24, 13.0], [4.3, 4.97, 13.0], [2.15, 6.21, 13.88], [4.3, 2.48, 13.88], [-2.15, 6.21, 13.88], [0.0, 2.48, 13.88], [4.3, 2.48, 16.51], [2.15, 6.21, 16.51], [0.0, 2.48, 16.51], [-2.15, 6.21, 16.51], [0.0, 0.0, 17.39], [-2.15, 3.73, 17.39], [4.3, 0.0, 17.39], [2.15, 3.73, 17.39], [-2.15, 3.73, 20.02], [0.0, 0.0, 20.02], [2.15, 3.73, 20.02], [4.3, 0.0, 20.02], [2.15, 1.24, 20.9], [0.0, 4.97, 20.9], [6.45, 1.24, 20.9], [4.3, 4.97, 20.9], [0.0, 4.97, 23.54], [2.15, 1.24, 23.54], [4.3, 4.97, 23.54], [6.45, 1.24, 23.54], [4.32, 2.48, 24.41], [2.15, 6.22, 24.41], [-0.01, 2.48, 24.41], [-2.15, 6.21, 24.44], [2.16, 6.38, 27.06], [4.45, 2.4, 27.06], [-2.15, 6.21, 27.1], [-0.14, 2.4, 27.06], [-2.14, 3.74, 28.08], [-4.28, 7.44, 28.09], [2.16, 3.73, 27.56], [-0.0, 7.45, 28.09], [2.19, 3.74, 30.06], [2.18, 3.75, 60.38], [4.33, 2.5, 58.63], [4.33, 4.98, 56.52], [2.18, 3.74, 54.45], [4.33, 2.5, 52.68], [4.33, 4.98, 49.6], [-2.12, 3.74, 47.83], [4.33, 2.5, 45.75], [4.33, 4.98, 43.67], [-2.12, 3.74, 41.9], [4.33, 2.5, 38.82], [4.33, 4.98, 37.05], [2.17, 3.74, 35.01], [4.34, 2.49, 32.79], [4.38, 5.0, 31.06], [0.03, 0.02, 60.38], [-2.12, 6.23, 58.63], [2.18, 1.26, 56.52], [0.03, 0.01, 54.45], [-2.12, 6.22, 52.68], [2.18, 1.25, 49.6], [4.33, 0.01, 47.83], [-2.12, 6.22, 45.75], [2.18, 1.25, 43.67], [4.33, 0.01, 41.9], [-2.12, 6.22, 38.82], [2.18, 1.25, 37.05], [0.01, 0.02, 34.96], [-2.12, 6.22, 33.19], [2.18, 1.2, 31.06], [-2.12, 3.75, 60.38], [0.03, 2.5, 58.63], [0.03, 4.98, 56.52], [-2.12, 3.74, 54.45], [0.03, 2.5, 52.68], [0.03, 4.98, 49.6], [2.18, 3.74, 47.83], [0.03, 2.5, 45.75], [0.03, 4.98, 43.67], [2.18, 3.74, 41.9], [0.03, 2.5, 38.82], [0.03, 4.98, 37.05], [-2.13, 3.72, 34.95], [0.02, 2.49, 32.79], [-0.01, 5.0, 31.06], [4.33, 0.02, 60.38], [2.18, 6.23, 58.63], [6.48, 1.26, 56.52], [4.33, 0.01, 54.45], [2.18, 6.22, 52.68], [6.48, 1.25, 49.6], [0.03, 0.01, 47.83], [2.18, 6.22, 45.75], [6.48, 1.25, 43.67], [0.03, 0.01, 41.9], [2.18, 6.22, 38.82], [6.48, 1.25, 37.05], [4.34, 0.03, 34.95], [2.18, 6.24, 32.79], [6.48, 1.25, 31.03]], "largest_force_eV_per_A": 0.038}, "notes_on_the_results": {"warnings": ["ZnTe's bare levels, and so the dipole, are those of its partly filled plane, and may be far from a real surface's. So may the line-up, where the crystals hardly bond.", "Spin–orbit coupling may close or invert Bi₂Te₃'s gap, so its edges may be out by a few tenths of an eV.", "Alone, the slab of ZnTe has rearranged, moving an atom of Zn by 4.1 Å. Its bare levels are that slab's, and the work is measured against it.", "The comparison with measurements had no search of the whole zone, and took every spin–orbit shift from r²SCAN, so it doesn't test how the edges of Bi₂Te₃ are found here."], "why_null": "Values of valence_offset_eV, conduction_offset_eV, interface_dipole_eV, alignment and other_endings that aren't known to be sound are left out."}, "run_times": ["structure search with the learned potential PET-MAD and D3 (116 atoms): 198 s on 16 vCPUs (Intel Xeon).", "r²SCAN+rVV10 potentials and edges of a bulk crystal in our DFT code, 2 runs (2 to 5 atoms): 4 to 7 s each on 16 vCPUs (AMD EPYC).", "HSE06 band edges of a bulk crystal in our DFT code, 2 runs (2 to 5 atoms): 10 to 26 s each on 16 vCPUs (AMD EPYC, Intel Xeon).", "r²SCAN+rVV10 relaxation of a slab in our DFT code, 5 runs (56 to 116 atoms): 31 to 282 s each on 16 vCPUs (AMD EPYC, Intel Xeon).", "r²SCAN+rVV10 single point of a slab in our DFT code, 5 runs (56 to 116 atoms): 36 to 705 s each on 16 vCPUs (AMD EPYC, Intel Xeon).", "HSE06 band edges of ZnTe, at listed points and over the zone, in our DFT code (2 atoms): 11 s on 16 vCPUs (Intel Xeon).", "HSE06 band edges of Bi₂Te₃, at listed points and over the zone, in our DFT code (5 atoms): 14 s on 16 vCPUs (AMD EPYC).", "HSE06 band edges of Bi₂Te₃ over the zone, without and with spin–orbit coupling, each started from r²SCAN, in our DFT code (5 atoms): 174 s on 16 vCPUs (Intel Xeon)."]}